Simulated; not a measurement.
{"series": "Adsorption of CH4 on monoclinic ZrO₂(-111), beyond DFT", "what_changes": "how the surface is ended", "about": "These values are gathered from the members' own records, and the series may have further members that aren't given here. A pair of members is compared in the methods that have both. The methods disagree on it if two put it in opposite orders, each by more than any stated margin, and it's otherwise too close to tell if one is within that margin. Signs are counted likewise. A percentage is null where the mean size is within the margin. Agreement between methods doesn't show that they're right.", "quantities": [{"quantity": "adsorption energy, in eV", "methods_and_checks": ["Plane-wave PAW DFT, with one adsorbate in a periodic slab's cell. A learned potential proposed the poses, r²SCAN+rVV10 relaxed the best, and the other functionals took its lowest structure, which they relaxed again on metals and left as it was elsewhere, so another form may be lower in them. Each value is for the lowest structure found in which the adsorbate stays whole, counted from the clean slab and the free adsorbate, and is negative for binding. A member that reacted in every start, or in effect in its lowest structure, is missing. Reactions weren't searched for and no barrier was calculated, so a member with no remark on a lower product may be only metastable too. Members can also differ in their cell, as each one's coverage shows, and unlike surfaces in their slab's thickness and in how fully they're ended. The methods beyond DFT are single points on r²SCAN+rVV10's structures. The RPA takes the whole slab and PBEsol's orbitals, and rSE adds renormalised single excitations. A CCSD(T)-corrected value is RPA+rSE's on the slab, or failing that r²SCAN+rVV10's, plus CCSD(T)'s difference from it on a capped cluster."], "members": [{"member": "bare monoclinic ZrO₂(-111)", "note": "0.8 per nm²; H partly bonded to the surface's Zr at 2.64 Å; in RPA+rSE its class is unchecked against measurements", "RPA+rSE": -0.28, "RPA": -0.2, "r²SCAN+rVV10": -0.29, "rev-vdW-DF2": -0.22, "RPBE-D3": -0.22, "HSE06-D3": -0.31, "ωB97M-V": -0.3}, {"member": "hydroxylated monoclinic ZrO₂(-111), with 4.5 bridging OH per nm²", "note": "0.8 per nm²; C partly bonded to the surface's Zr at 3.19 Å; in r²SCAN+rVV10 its class is unchecked against measurements; in RPA+rSE its class is unchecked against measurements", "RPA+rSE": -0.26, "RPA": -0.18, "r²SCAN+rVV10": -0.28, "rev-vdW-DF2": -0.21, "RPBE-D3": -0.24, "HSE06-D3": -0.31, "ωB97M-V": -0.3}], "agreement": {"margin": 0.05, "all methods": {"on_each_member's_sign": {"agree": 2, "disagree": 0}, "on_each_pair's_order": {"agree": 0, "disagree": 0, "too_close_to_tell": 1}}, "RPA against RPA+rSE": {"on_each_member's_sign": {"agree": 2, "disagree": 0}, "on_each_pair's_order": {"agree": 0, "disagree": 0, "too_close_to_tell": 1}, "mean_difference": 0.08, "mean_absolute_difference_as_percent_of_the_mean_size": 29.6, "mean_absolute_difference_in_changes_between_members_as_percent_of_their_mean_size": null}, "r²SCAN+rVV10 against RPA+rSE": {"on_each_member's_sign": {"agree": 2, "disagree": 0}, "on_each_pair's_order": {"agree": 0, "disagree": 0, "too_close_to_tell": 1}, "mean_difference": -0.015, "mean_absolute_difference_as_percent_of_the_mean_size": 5.6, "mean_absolute_difference_in_changes_between_members_as_percent_of_their_mean_size": null}, "rev-vdW-DF2 against RPA+rSE": {"on_each_member's_sign": {"agree": 2, "disagree": 0}, "on_each_pair's_order": {"agree": 0, "disagree": 0, "too_close_to_tell": 1}, "mean_difference": 0.055, "mean_absolute_difference_as_percent_of_the_mean_size": 20.4, "mean_absolute_difference_in_changes_between_members_as_percent_of_their_mean_size": null}, "RPBE-D3 against RPA+rSE": {"on_each_member's_sign": {"agree": 2, "disagree": 0}, "on_each_pair's_order": {"agree": 0, "disagree": 0, "too_close_to_tell": 1}, "mean_difference": 0.04, "mean_absolute_difference_as_percent_of_the_mean_size": 14.8, "mean_absolute_difference_in_changes_between_members_as_percent_of_their_mean_size": null}, "HSE06-D3 against RPA+rSE": {"on_each_member's_sign": {"agree": 2, "disagree": 0}, "on_each_pair's_order": {"agree": 0, "disagree": 0, "too_close_to_tell": 1}, "mean_difference": -0.04, "mean_absolute_difference_as_percent_of_the_mean_size": 14.8, "mean_absolute_difference_in_changes_between_members_as_percent_of_their_mean_size": null}, "ωB97M-V against RPA+rSE": {"on_each_member's_sign": {"agree": 2, "disagree": 0}, "on_each_pair's_order": {"agree": 0, "disagree": 0, "too_close_to_tell": 1}, "mean_difference": -0.03, "mean_absolute_difference_as_percent_of_the_mean_size": 11.1, "mean_absolute_difference_in_changes_between_members_as_percent_of_their_mean_size": null}}}]}